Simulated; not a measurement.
{"formula": "FrHgSbTe3", "space_group": "P2_1/m", "property": "Bader charges", "method": {"name": "r²SCAN+rVV10, with Bader's analysis of the density", "program": "our DFT code", "known_error": "In our tests on over 100 crystals, our DFT code's and VASP's mean charges of an element differed by 0.01 e in the median, and by about 0.3 e at most, in perchlorates, where our DFT code's match a calculation with all the electrons."}, "notes": ["Sites are numbered by element in the order of the structure's list, and are given only where an element's atoms differ by 0.05 e or more.", "A Bader charge is not an oxidation state: in a salt it's usually smaller, and in an alloy it also counts how the atoms share the space.", "Our own script averages the atoms' charges, and gives any maximum of the density on a bond between two like atoms of a non-metal or metalloid to those atoms.", "The values leave out spin–orbit coupling.", "The remaining notes are on the crystal's structure and ground state.", "Nearly all the compounds of Fr from which the hull is built are copies of like elements' compounds, so a missing competing phase is likelier than usual.", "Without spin–orbit coupling, a narrow gap in r²SCAN+rVV10 of a compound of Sb, Te, Hg or Tl can be too wide as well as too narrow.", "With spin–orbit coupling a gap in r²SCAN+rVV10 is usually too narrow, so it needn't be nearer the real one than the gap without."], "values": {"mean_charges_e": {"Fr": 0.78, "Hg": 0.12, "Sb": 0.69, "Te": -0.53}, "charges_of_unlike_sites_e": {"Te1": -0.52, "Te2": -0.58, "Te3": -0.49}, "mean_basin_volumes_Å3": {"Fr": 44.2, "Hg": 26.6, "Sb": 25.3, "Te": 43.5}}, "structure": {"cell": {"a": 9.684, "b": 4.56, "c": 11.169, "beta": 109.9}, "sites": [["Fr", "2e", 0.231, 0.25, 0.2788], ["Hg", "2e", 0.0806, 0.25, 0.63], ["Sb", "2e", 0.6773, 0.25, 0.1181], ["Te", "2e", 0.1117, 0.25, 0.8913], ["Te", "2e", 0.5276, 0.25, 0.8503], ["Te", "2e", 0.7804, 0.25, 0.4401]], "relaxed_in": "r²SCAN+rVV10", "starting_structure": "a guess, made by putting other elements into another crystal's structure, with its cell estimated from like compounds, by learned potentials and a fit to DFT's volumes"}, "ground_state": {"method": "r²SCAN+rVV10", "program": "our DFT code", "energy_above_hull_meV_per_atom": 0, "magnetic_order": "none"}, "notes_on_the_results": {"notes": ["The basins leave out 2% of the cell, where the density is under 0.001 electrons per bohr³."]}, "run_times": {"this_property": ["Our DFT code, r²SCAN+rVV10 single point with Bader charges (12 atoms, 80 k-points): 32 s on 16 vCPUs (Intel Xeon)."]}}